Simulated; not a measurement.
{"property": "ideal biaxial strength", "host": "Ru", "host_structure": "fcc", "load": "biaxial tension in (1 0 0)", "series": ["Ideal strengths of fcc Ru", "The ideal strength of fcc crystals in biaxial tension in (1 0 0)"], "definition": "The crystal is stretched equally along x and y, in (1 0 0), as in a strained film. It is free along the normal, and its atoms relax. The stress is the mean of xx and yy. The x axis is along [0 1 0]. The ideal strength is the first peak of the true stress against the engineering strain, along a path that keeps the cell's periodicity and the symmetry that the load leaves. It is an upper bound for a crystal with no defects, and real ones usually fail far below it.", "method": "r²SCAN, PBEsol and RPBE each relaxed the crystal and followed its own path, in VASP 6.6.1 (a patched build), in a cell of 1 atom with 19,683 k-points and Methfessel–Paxton smearing of 0.16 eV. All values are from plane waves to 600 eV and the PAW dataset Ru_sv_GW. Stresses were corrected for the basis's Pulay stress. An optimiser of ours relaxed whatever the load's symmetry leaves free, until what was left should change the stress by about 1% or 0.02 GPa, though a point, even the peak, can be some 6% high where the crystal is about to give way. The highest point was then nudged, within that symmetry, and relaxed again more tightly. A fall of under 2% or 0.12 GPa isn't counted as a peak. The peak is the highest calculated point, so its strain can be off by half a step, and its stress can be about 2% low. The runs had no spin. r²SCAN's path was tested near its highest stress, and further back if it was unstable there. The test took the phonons by finite displacements (Phonopy), at the 32 wavevectors of a supercell of 32 atoms with 216 k-points, and long waves in every direction from the elastic constants under that stress. It misses instabilities at other wavevectors, and any that has healed by that strain. Wavevectors are in the conventional cell's reciprocal vectors. There is no spin–orbit coupling, zero-point motion or temperature.", "known_errors": "Values of this sort haven't been checked against measurements. In a sample of cases, a finer k-mesh with less smearing moved most peaks by under 1%, but several metals' by up to 7%. Where a curve pauses, the mesh can also decide whether that pause counts as the first peak, and so change the value severalfold. Single points in a second code, our DFT code, on the same structures gave most peak stresses within 2%, and all over 1 GPa within 6%. A metal's first slope is less certain than its peak. ", "doubts": ["Some of these results are doubtful; see the notes after them."], "peak_stress_GPa": {"r2SCAN": 35.0, "PBEsol": 36.1, "RPBE": 31.2}, "agreement": "The methods span 4.9 GPa, or 14% of their mean size.", "strain_at_the_peak_percent": {"r2SCAN": 11.3, "PBEsol": 11.3, "RPBE": 11.4}, "how_the_path_ends": {"r2SCAN, PBEsol and RPBE": "The stress passes through a smooth peak."}, "earlier_instability": "In r²SCAN the path becomes unstable at about 5.3% strain and 22.9 GPa, which is 65% of its highest stress, by a soft phonon at q = (0, 1, 0). Beyond that the crystal would leave this path. It may fail there, or turn into a less symmetric form that carries more, which wasn't followed.", "peak_stress_over_modulus_under_this_load_r2SCAN": 0.069, "unstrained_crystal": {"space_group": "Fm-3m (225)", "conventional_cell_to_which_the_indices_refer": {"r2SCAN": {"a_ang": 3.785}, "PBEsol": {"a_ang": 3.769}, "RPBE": {"a_ang": 3.829}}, "modulus_under_this_load_from_the_elastic_constants_r2SCAN_GPa": 507, "the_same_from_a_parabola_through_the_path's_first_three_points_r2SCAN_GPa": 500, "structure_r2SCAN": {"cell_ang": [[1.892, 1.892, 0.0], [0.0, 1.892, 1.892], [1.892, 0.0, 1.892]], "atoms_ang": ["Ru 0.000 0.000 0.000"]}}, "path_r2SCAN": {"columns": ["strain_percent", "stress_GPa", "energy_meV_per_atom", "volume_change_percent", "strain_along_z_percent", "the_Ru–Ru_bond_that_stretches_most_ang"], "rows": ["0.0 | 0.0 | 0.0 | 0.0 | 0.0 | 2.676", "0.8 | 3.9 | 2.5 | 0.8 | -0.8 | 2.698", "2.0 | 9.34 | 15.9 | 2.1 | -1.9 | 2.73", "4.0 | 18.0 | 62.2 | 4.3 | -3.5 | 2.783", "6.0 | 25.4 | 136.3 | 6.7 | -5.0 | 2.837", "8.0 | 30.9 | 232.6 | 8.9 | -6.6 | 2.89", "10.0 | 34.2 | 344.0 | 10.7 | -8.5 | 2.944", "11.3 | 35.0 | 419.2 | 11.5 | -10.0 | 2.978", "12.0 | 34.9 | 461.8 | 11.8 | -10.9 | 2.997", "12.5 | 34.2 | 490.9 | 11.8 | -11.7 | 3.011", "13.0 | 31.8 | 518.8 | 11.2 | -12.9 | 3.024", "14.0 | -9.78 | 522.4 | 0.6 | -22.6 | 3.051"]}, "tests_of_stability_r2SCAN": {"columns": ["strain_percent", "lowest_phonon", "stiffness_of_the_softest_long_wave_GPa"], "rows": ["4.0 | 1.79 THz at q = (0, 1, 0) | 125.8", "6.0 | 1.51i THz at q = (0.5, 0.5, -0.5) | 112.6", "10.0 | 4.35i THz at q = (0.5, 0.5, -0.5) | 48.6"]}, "path_PBEsol_strain_percent_and_stress_GPa": "0.0 0.0; 0.8 3.98; 2.0 9.66; 4.0 18.6; 6.0 26.2; 8.0 31.9; 10.0 35.3; 11.3 36.1; 12.0 36.1; 12.5 35.5; 13.0 33.2; 14.0 -10.1", "path_RPBE_strain_percent_and_stress_GPa": "0.0 0.01; 0.8 3.5; 2.0 8.41; 4.0 16.1; 6.0 22.5; 8.0 27.4; 10.0 30.4; 11.4 31.2; 12.0 31.2; 12.5 30.8; 13.0 29.5; 14.0 -8.95", "at_the_highest_stress_r2SCAN": {"space_group": "I4/mmm (139)", "stresses_xx_yy_zz_yz_xz_xy_GPa_tension_positive": [35.0, 35.0, 0.03, 0.0, 0.0, 0.0], "bonds_in_the_cell_with_their_lengths_unstrained_and_here_ang": ["2 Ru–Ru: 2.68 to 2.98", "4 Ru–Ru: 2.68 to 2.71"], "structure": {"cell_ang": [[2.106, 2.106, 0.0], [0.0, 2.106, 1.704], [2.106, 0.0, 1.704]], "atoms_ang": ["Ru 0.000 0.000 0.000"]}}, "notes_on_the_results": {"doubts": ["At the highest stress, r²SCAN has a state with moments of up to 0.54 μB that is 23.4 meV an atom lower. On the same structure its stress is about 26.2 GPa, against 35.0 without spin."]}, "run_times": ["r²SCAN relaxation of the crystal, in VASP (1 atoms): 188 s on 16 vCPUs (AMD EPYC).", "r²SCAN relaxations along the path, in VASP (1 atoms): 991 s on 16 vCPUs (AMD EPYC).", "r²SCAN single point at the peak, and a trial of moments, in VASP (1 atoms): 170 s on 16 vCPUs (AMD EPYC).", "r²SCAN phonons and stiffness of the unstrained crystal, in VASP (32 atoms): 2,394 s on 32 vCPUs (AMD EPYC).", "r²SCAN phonons and stiffness of the strained crystal, in VASP, 3 runs (32 atoms): 2,289 to 3,478 s each on 32 vCPUs (AMD EPYC, Intel Xeon).", "PBEsol relaxation of the crystal, in VASP (1 atoms): 27 s on 16 vCPUs (AMD EPYC).", "PBEsol relaxations along the path, in VASP (1 atoms): 635 s on 16 vCPUs (AMD EPYC).", "RPBE relaxation of the crystal, in VASP (1 atoms): 34 s on 16 vCPUs (AMD EPYC).", "RPBE relaxations along the path, in VASP (1 atoms): 584 s on 16 vCPUs (Intel Xeon)."]}